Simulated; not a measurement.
{"formula": "GdBe3As3", "space_group": "R-3", "property": "effective masses", "method": {"name": "r²SCAN without spin–orbit coupling or phonons, as the bare bands' conductivity masses, averaged over each edge's carriers at 300 K", "program": "The DFT code and BoltzTraP2 26.3.1", "known_error": "We have no test on magnets, whose masses depend strongly on the functional."}, "notes": ["A carrier's mass is the harmonic mean over directions.", "The distance to the next band is the least at one k-point, among the states within 0.1 eV of the edge.", "Spin–orbit coupling on its heavy atoms can change the masses markedly.", "Spin–orbit coupling splits a degenerate valence top, and can make the holes' density-of-states mass lighter.", "The moments are held in their order, which a real crystal may have lost at 300 K. Another order, even of nearly the same energy, can halve or double a heavy mass.", "The remaining notes are on the crystal's structure and ground state.", "r²SCAN can choose the wrong magnetic order, or give one to a crystal that really has none."], "caution": "The crystal's structure or ground state is in some doubt; see the notes after the results.", "values": {"electron_mass_mₑ": 0.48, "electron_masses_by_direction_mₑ": {"in the ab plane": 0.34, "along c": 2.1}, "electron_density_of_states_mass_mₑ": 1.7, "effective_density_of_conduction_states_at_300_K_per_cm3": 5.7e+19, "distance_to_the_next_conduction_band_of_its_spin_eV": 0.27, "hole_mass_mₑ": 0.35, "hole_masses_by_direction_mₑ": {"in the ab plane": 0.29, "along c": 0.63}, "hole_density_of_states_mass_mₑ": 0.63, "effective_density_of_valence_states_at_300_K_per_cm3": 1.2e+19, "distance_to_the_next_valence_band_of_its_spin_eV": 0.0}, "structure": {"cell": {"a": 6.635, "c": 19.994}, "sites": [["Gd", "6c", 0, 0, 0.1663], ["Be", "18f", 0.0011, 0.3307, 0.9584], ["As", "18f", 0.0007, 0.3286, 0.4083]], "relaxed_in": "r²SCAN", "starting_structure": "a guess, made by putting other elements into another crystal's structure, and relaxing or resizing it with learned potentials"}, "ground_state": {"method": "r²SCAN", "program": "dft", "energy_above_hull_meV_per_atom": 0, "magnetic_order": "antiferromagnetic"}, "notes_on_the_results": {"notes": ["Two bands of one spin meet at the valence top, to within 5 meV.", "The magnetic cell is twice as large as the crystal's primitive cell. That folds the bands, so the next band can be the same one, brought from another wavevector.", "The remaining notes are on the crystal's structure and ground state.", "In r²SCAN, a gap as narrow as this crystal's is often half the real one, or less."]}, "run_times": {"this_property": ["r²SCAN single point with band energies, 6 runs (28 atoms, 98 k-points, spin-polarised): from 14 s (bands at 24 k-points) to 4.0 min (bands at 264 k-points) on 16 vCPUs, summing to 13 min.", "BoltzTraP2, band interpolation and Boltzmann transport (28 atoms, 14 bands, 679 irreducible k-points): 17 s on 4 vCPUs (AMD EPYC).", "Together these used 3.5 vCPU-hours."]}}